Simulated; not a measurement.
{"formula": "BaNbF7", "space_group": "P2_1/m", "property": "phonon spectrum", "method": {"name": "harmonic phonons by finite displacements in r²SCAN", "program": "The DFT code for the forces and phonopy 4.13 for the interpolation, with our own scripts for the force constants and sums", "known_error": "In our tests of r²SCAN on insulators without moments, the highest optical frequency at Γ, without any longitudinal shift, was typically 1.3% from the measured one (91 crystals) and the entropy at 298 K 1.2% (62), with nine in ten within about 6 and 4%, but one soft polar mode was 30% too low."}, "notes": ["The force constants are from frozen waves at 8 distinct wavevectors, on a superlattice that is at least 9 Å across.", "The LO–TO splitting is from Born charges and ε∞ found by perturbation theory with r²SCAN.", "The optical frequencies at Γ are without the shift of the longitudinal modes.", "On a superlattice under 10 Å across the displacements may be off by 5% or more, since it has few of the long waves on which they rest.", "The sums over the modes are given whether or not the crystal survives to each temperature, and leave out anharmonicity and thermal expansion.", "An instability between the calculated wavevectors could be missed, as could a weak one to a uniform strain.", "The Debye temperature is that of a Debye spectrum with the same mean frequency, and can lie far from the usual one, which rests on the sound waves.", "The dispersion's lines are in the reciprocal axes of the conventional cell, and run from Γ up to the wave that doubles the primitive cell. A point with * is interpolated, which is least sure for the lowest branches, and can make a real mode imaginary. At ζ = 0 the longitudinal modes have their shift for that direction. On a superlattice under 10 Å across, a low mode with * can be off by half or more, as one was in our test of HfVGe.", "Wavevectors q are in the reciprocal axes of the conventional cell.", "The remaining notes are on the crystal's structure and ground state.", "The gap of a halide in r²SCAN is typically 25 to 35% too narrow, by our tests."], "caution": "The crystal's structure or ground state is in some doubt; see the notes after the results.", "structure": {"cell": {"a": 4.989, "b": 7.508, "c": 7.003, "beta": 94.12}, "sites": [["Ba", "2e", 0.0343, 0.25, 0.313], ["Nb", "2e", 0.4566, 0.25, 0.7832], ["F", "2e", 0.1582, 0.25, 0.9426], ["F", "2e", 0.5787, 0.25, 0.5182], ["F", "2e", 0.6254, 0.25, 0.0447], ["F", "4f", 0.1967, 0.0797, 0.6466], ["F", "4f", 0.3336, 0.5364, 0.2112]], "relaxed_in": "r²SCAN", "starting_structure": "a guess, made by putting other elements into a known structure and scaling its cell"}, "values": {"has_imaginary_modes": false, "highest_frequency_cm-1": 671, "optical_frequencies_at_gamma_cm-1": [33, 55, 72, 72, 74, 76, 80, 81, 88, 98, 101, 111, 113, 114, 129, 141, 143, 148, 150, 241, 259, 276, 278, 284, 285, 289, 298, 304, 305, 315, 319, 336, 339, 341, 363, 372, 373, 416, 425, 427, 436, 449, 466, 509, 529, 566, 577, 585, 599, 636, 637], "highest_longitudinal_frequency_at_gamma_cm-1": 671, "frequencies_at_zone_boundary_cm-1": {"q = (0, 0, 1/2)": [37, 51, 54, 58, 58, 61, 69, 84, 86, 92, 93, 96, 102, 103, 114, 115, 126, 130, 135, 136, 145, 148, 244, 257, 277, 280, 284, 286, 296, 299, 302, 304, 307, 313, 332, 347, 349, 359, 368, 373, 417, 430, 433, 436, 440, 456, 543, 547, 587, 587, 589, 632, 640, 651], "q = (0, 1/2, 0)": [38, 38, 51, 51, 58, 58, 77, 77, 86, 86, 88, 88, 100, 100, 117, 117, 126, 126, 137, 137, 149, 149, 248, 248, 281, 281, 284, 284, 301, 301, 310, 310, 314, 314, 331, 331, 357, 357, 370, 370, 428, 428, 430, 430, 456, 456, 519, 519, 568, 568, 634, 634, 648, 648], "q = (1/2, 1/2, 1/2)": [43, 43, 63, 63, 75, 75, 83, 83, 87, 87, 98, 98, 102, 102, 125, 125, 129, 129, 134, 134, 147, 147, 234, 234, 279, 279, 292, 292, 298, 298, 313, 313, 326, 326, 338, 338, 348, 348, 370, 370, 418, 418, 447, 447, 463, 463, 522, 522, 580, 580, 603, 603, 635, 635], "q = (1/2, 0, 0)": [45, 57, 65, 75, 78, 79, 81, 83, 88, 97, 98, 103, 109, 116, 118, 123, 131, 132, 141, 141, 142, 151, 225, 242, 276, 282, 283, 287, 303, 305, 309, 313, 318, 320, 329, 337, 340, 359, 366, 367, 415, 419, 440, 445, 456, 477, 519, 523, 573, 581, 582, 626, 636, 660], "q = (0, 1/2, 1/2)": [48, 48, 67, 67, 71, 71, 79, 79, 85, 85, 90, 90, 97, 97, 120, 120, 127, 127, 141, 141, 148, 148, 249, 249, 278, 278, 283, 283, 298, 298, 302, 302, 310, 310, 336, 336, 356, 356, 368, 368, 426, 426, 433, 433, 446, 446, 528, 528, 564, 564, 634, 634, 658, 658], "q = (1/2, 0, 1/2)": [59, 61, 62, 65, 71, 72, 78, 85, 86, 88, 102, 103, 106, 117, 118, 119, 122, 133, 138, 140, 142, 147, 229, 240, 277, 282, 290, 290, 299, 302, 310, 312, 323, 326, 335, 338, 348, 356, 366, 367, 414, 421, 440, 447, 450, 483, 527, 532, 577, 578, 588, 618, 637, 637], "q = (1/2, 1/2, 0)": [63, 63, 65, 65, 70, 70, 84, 84, 93, 93, 100, 100, 107, 107, 120, 120, 130, 130, 135, 135, 148, 148, 232, 232, 277, 277, 297, 297, 306, 306, 310, 310, 322, 322, 328, 328, 351, 351, 365, 365, 418, 418, 443, 443, 464, 464, 520, 520, 583, 583, 608, 608, 636, 636]}, "dispersion_cm-1": {"(ζ, 0, 0)": {"ζ = 0": [0, 0, 0, 33, 55, 72, 72, 75, 76, 80, 81, 88, 98, 111, 113, 114, 129, 138, 143, 145, 150, 152, 241, 259, 276, 278, 285, 289, 290, 298, 305, 311, 315, 319, 339, 340, 341, 363, 372, 375, 416, 425, 431, 436, 449, 469, 529, 540, 566, 577, 599, 626, 637, 666], "ζ = 1/4*": [34, 42, 45, 52, 68, 75, 79, 80, 84, 85, 90, 98, 102, 111, 113, 119, 133, 138, 142, 145, 147, 147, 233, 250, 276, 282, 283, 285, 296, 304, 311, 312, 316, 318, 334, 339, 340, 361, 369, 371, 416, 420, 438, 439, 452, 474, 525, 534, 571, 575, 591, 626, 637, 663], "ζ = 1/2": [45, 57, 65, 75, 78, 79, 81, 83, 88, 97, 98, 103, 109, 116, 118, 123, 131, 132, 141, 141, 142, 151, 225, 242, 276, 282, 283, 287, 303, 305, 309, 313, 318, 320, 329, 337, 340, 359, 366, 367, 415, 419, 440, 445, 456, 477, 519, 523, 573, 581, 582, 626, 636, 660]}, "(0, ζ, 0)": {"ζ = 0": [0, 0, 0, 33, 55, 72, 74, 75, 76, 80, 88, 98, 101, 103, 111, 113, 114, 129, 141, 148, 150, 163, 241, 259, 276, 278, 284, 286, 298, 304, 305, 305, 315, 319, 336, 341, 343, 363, 372, 373, 425, 427, 430, 436, 449, 466, 509, 529, 566, 585, 599, 636, 637, 669], "ζ = 1/4*": [20, 28, 46, 49, 50, 66, 67, 68, 85, 88, 88, 100, 102, 102, 109, 111, 121, 126, 139, 148, 148, 156, 242, 255, 279, 279, 284, 286, 299, 303, 304, 310, 315, 317, 334, 335, 350, 362, 371, 372, 426, 427, 430, 433, 451, 464, 511, 526, 566, 575, 619, 637, 637, 664], "ζ = 1/2": [38, 38, 51, 51, 58, 58, 77, 77, 86, 86, 88, 88, 100, 100, 117, 117, 126, 126, 137, 137, 149, 149, 248, 248, 281, 281, 284, 284, 301, 301, 310, 310, 314, 314, 331, 331, 357, 357, 370, 370, 428, 428, 430, 430, 456, 456, 519, 519, 568, 568, 634, 634, 648, 648]}, "(0, 0, ζ)": {"ζ = 0": [0, 0, 0, 33, 55, 72, 72, 76, 80, 81, 81, 88, 98, 101, 111, 113, 114, 129, 142, 143, 150, 186, 241, 259, 276, 278, 285, 285, 289, 298, 304, 305, 319, 319, 339, 341, 348, 363, 372, 373, 416, 425, 427, 436, 449, 473, 529, 552, 566, 577, 599, 632, 637, 656], "ζ = 1/4*": [24, 30, 43, 46, 60, 69, 76, 77, 83, 87, 89, 93, 96, 101, 105, 115, 116, 131, 138, 141, 148, 173, 242, 258, 276, 279, 285, 286, 291, 299, 303, 306, 312, 317, 336, 343, 349, 362, 370, 373, 417, 427, 429, 436, 447, 462, 538, 550, 576, 580, 596, 632, 638, 654], "ζ = 1/2": [37, 51, 54, 58, 58, 61, 69, 84, 86, 92, 93, 96, 102, 103, 114, 115, 126, 130, 135, 136, 145, 148, 244, 257, 277, 280, 284, 286, 296, 299, 302, 304, 307, 313, 332, 347, 349, 359, 368, 373, 417, 430, 433, 436, 440, 456, 543, 547, 587, 587, 589, 632, 640, 651]}}, "density_of_states": {"bin_width_cm-1": 40, "percent_of_modes": [1, 12, 16, 11, 0, 2, 5, 15, 8, 4, 6, 5, 1, 3, 5, 5, 2]}, "mean_frequency_cm-1": 279, "mean_frequency_by_element_cm-1": {"Ba": 99, "Nb": 292, "F": 303}, "debye_temperature_of_the_mean_frequency_K": 536, "widest_gap_cm-1": 39, "branch_groups": [{"branches": 22, "range_cm-1": [0, 186], "kinetic_energy_percent": {"F": 61, "Ba": 27, "Nb": 12}}, {"branches": 2, "range_cm-1": [225, 259], "kinetic_energy_percent": {"F": 100}}, {"branches": 16, "range_cm-1": [274, 375], "kinetic_energy_percent": {"F": 89, "Nb": 11}}, {"branches": 6, "range_cm-1": [414, 484], "kinetic_energy_percent": {"F": 98}}, {"branches": 8, "range_cm-1": [509, 671], "kinetic_energy_percent": {"F": 80, "Nb": 20}}], "zero_point_energy_meV_per_atom": 52.0, "vibrational_free_energy_meV_per_atom": {"50 K": 51, "100 K": 48, "200 K": 34, "298 K": 11, "600 K": -99, "1000 K": -301}, "vibrational_entropy_J_per_K_mol_atoms": {"50 K": 3.2, "100 K": 8.9, "200 K": 18.7, "298 K": 26.4, "600 K": 42.1, "1000 K": 54.4}, "isochoric_heat_capacity_J_per_K_mol_atoms": {"50 K": 5.7, "100 K": 10.8, "200 K": 17.6, "298 K": 20.8, "600 K": 23.7, "1000 K": 24.5}, "isochoric_specific_heat_at_298_K_J_per_g_K": 0.514, "mean_on_site_force_constant_N_per_m": {"Ba": 95, "Nb": 691, "F": 137}, "rms_displacement_along_one_axis_at_298_K_Å": {"Ba": 0.101, "Nb": 0.092, "F": 0.148}, "rms_displacement_along_one_axis_at_0_K_Å": {"Ba": 0.039, "Nb": 0.036, "F": 0.07}, "rms_displacement_by_axis_at_298_K_Å": {"Ba": {"a": 0.108, "b": 0.098, "c": 0.097}, "Nb": {"a": 0.091, "b": 0.089, "c": 0.095}, "F": {"a": 0.143, "b": 0.153, "c": 0.148}}}, "ground_state": {"method": "r²SCAN", "program": "dft", "energy_above_hull_meV_per_atom": 8, "magnetic_order": "none"}, "notes_on_the_results": {"notes": ["The zone's boundary is listed only where a wave doubles the cell. The softest mode there has 56% of its kinetic energy on Ba, 25% on F and 19% on Nb, and moves the atoms mostly along b.", "The remaining notes are on the crystal's structure and ground state.", "The crystal lies 8 meV per atom above another structure of this formula, one built by analogy with a form of BaTaF₇, in space group Pa-3."]}, "run_times": {"this_property": ["r²SCAN single point, 33 runs (18 atoms, 48 k-points): 12 to 27 s each on 4 vCPUs (AMD EPYC), summing to 11 min.", "r²SCAN single point, 104 runs (36 atoms, 24 k-points): 9 to 22 s each on 16 vCPUs (AMD EPYC), summing to 27 min.", "r²SCAN DFPT permittivity and Born charges with their ground state (18 atoms, 45 k-points, further k-points of its own for the field's response): 7 s on 16 vCPUs (AMD EPYC).", "phonopy, phonon spectrum and thermal properties from given force constants (18 atoms): 6 s on 4 vCPUs (AMD EPYC).", "phonopy, phonon density of states from given force constants (18 atoms): 3 s on 4 vCPUs (AMD EPYC).", "phonopy, phonon dispersion from given force constants (18 atoms): 2 s on 4 vCPUs (AMD EPYC).", "Together these used 7.8 vCPU-hours."]}}